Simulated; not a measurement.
{"property": "how strain changes a point defect's energies", "host": "crystalline InGaZnO4 with Ga and Zn ordered", "formula": "InGaZnO4", "defect": "Sc on a site of Ga", "symbol": "Sc_Ga", "method": "Plane-wave PAW DFT, in a supercell of 168 sites with one k-point away from Γ, Gaussian smearing of 0.01 eV and no symmetry, at 0 K and without vibrations, dispersion or spin–orbit coupling. Each charge starts from its own lowest site, structure and spin, which a search of many sites, rebonded shapes and random moves had found in r²SCAN and HSE06, without strain. HSE06 relaxed the atoms to 0.005 eV/Å without strain, and to 0.01 at each strain of the series. DD-r²SCAN and r²SCAN each moved the atoms again, without strain. Each method has its own lattice and elastic constants, and its cutoff's middle is 510 eV in HSE06, 570 eV in DD-r²SCAN and 570 eV in r²SCAN. DD-r²SCAN is a dielectric-dependent global hybrid on r²SCAN, whose 24.7% of exact exchange is the inverse of r²SCAN's optical permittivity. Each relaxed cell was searched for lower electronic states. A strained one starts from the unstrained structure and magnetic order, so another form may come lower under strain. Dipoles come from the stress less the perfect supercell's, averaged over the defect's own symmetry.", "known_error": "Against measurements, and as a share of their mean size, HSE06 missed the volumes of 12 dopants in Si, Ge, GaAs and diamond by 20% on average, the pressure shifts of 16 levels in Si, Ge, GaAs and InP by 19%, and the traceless dipoles of 6 defects in Si and diamond by 26%, with every clear sign right. Most of those levels' shifts are largely the band's own. No other host was checked, and so no oxide or nitride.", "definitions": "Strain and stress are positive in tension. The conventional cell's a lies along x and its b in the plane of x and y, and tensors are listed as xx, yy, zz, yz, xz and xy. The elastic dipole is minus the formation energy's slope in the strain, with the atoms' chemical potentials fixed. The relaxation volume is that energy's slope in the pressure, where 1 Å³ is 6.24 meV/GPa. It's the crystal's change of volume at a fixed number of sites. An atom's listed neighbours are only its nearest, and may leave out bonds that are over about a tenth longer. Under biaxial strain the crystal is a film on the named plane with a free face, and under uniaxial stress a bar along the named direction with free sides, both by linear elasticity. The values hold only for the printed form and its copies under the host's symmetry. Any form on an unlike site or along an unlike bond wasn't strained, though it can lie close in energy and have slopes of the other sign.", "notes": [], "host_crystal": {"space_group": "P2/m", "a_b_c_Å": {"HSE06": [5.751, 3.292, 8.862], "DD-r²SCAN": [5.718, 3.272, 8.774], "r²SCAN": [5.758, 3.296, 8.828]}, "β_in_HSE06_degrees": 103.1, "volume_per_atom_Å3": {"HSE06": 11.67, "DD-r²SCAN": 11.42, "r²SCAN": 11.65}, "bulk_modulus_GPa": {"HSE06": 171, "DD-r²SCAN": 189, "r²SCAN": 176}, "elastic_constants_in_HSE06_GPa": {"C11": 278, "C12": 146, "C13": 133, "C15": 8, "C22": 283, "C23": 132, "C25": -10, "C33": 206, "C35": 2, "C44": 73, "C46": -11, "C55": 71, "C66": 66}, "band_gap_eV": {"HSE06": 3.03, "DD-r²SCAN": 4.2, "r²SCAN": 1.79}, "gap_under_pressure_meV_per_GPa": {"HSE06": 23.1, "DD-r²SCAN": 23.0, "r²SCAN": 19.7}}, "states": [{"charge": 0, "net_spin_μB": 0, "structure_in_HSE06": {"point_group_within_0.1_Å": "m", "in_words": "One Sc has 5 O at 1.98 to 2.19 Å, and lies on a site of Ga, which in the perfect crystal has 5 neighbours at a mean 1.95 Å.", "nearest_atoms_Å": ["Sc 0.00 0.00 0.00", "O -1.95 0.00 -0.32", "O 0.95 1.76 -0.20", "O 0.95 -1.76 -0.20", "O -0.01 0.00 2.05", "O -0.04 0.00 -2.19"]}, "Bader_charges_and_volumes_in_HSE06": "Sc +2.12 e and 8.9 Å³; the perfect host's Ga +1.99 e and 8.0 Å³; the perfect host's In +1.98 e and 11.6 Å³; the perfect host's O -1.33 e and 13.1 Å³; the perfect host's Zn +1.35 e and 9.8 Å³", "elastic_dipole_eV": {"HSE06": [5.3, 7.1, 6.9, 0.0, 0.3, 0.0], "DD-r²SCAN": [6.1, 8.0, 7.7, 0.0, 0.4, 0.0], "r²SCAN": [5.2, 7.0, 7.1, 0.0, 0.4, 0.0]}, "relaxation_volume_Å3": {"HSE06": 6.1, "DD-r²SCAN": 6.3, "r²SCAN": 6.0}, "slopes_of_the_formation_energy": {"meV_per_%_of_biaxial_strain": {"(0 0 1)": {"HSE06": -36, "DD-r²SCAN": -46, "r²SCAN": -36}}, "meV_per_%_of_strain_under_uniaxial_stress": {"[1 0 0]": {"HSE06": 0, "DD-r²SCAN": -2, "r²SCAN": 1}}}}], "agreement_of_the_methods": "Each of the defect's volumes and slopes has 3 methods. Of the 2 that aren't close to zero, they agree on every sign, and their range is a median 14% of the largest size.", "series_in_HSE06": {"hydrostatic_pressure": {"volume_change_%": [-1.5, 0.0, 1.5], "pressure_GPa": [2.68, 0.0, -2.45], "band_gap_eV": [3.092, 3.032, 2.974], "charge_0": {"change_in_formation_energy_meV": [100, 0, -97], "mean_distance_from_Sc_to_its_5_nearest_O_Å": [2.036, 2.045, 2.055]}}, "biaxial_strain_on_(0 0 1)": {"strain_%": [-2.0, -1.0, 0.0, 1.0, 2.0], "stress_GPa": [-5.47, -2.64, 0.0, 2.47, 4.77], "volume_change_per_unit_strain": 0.71, "band_gap_eV": [3.303, 3.166, 3.032, 2.904, 2.783], "charge_0": {"change_in_formation_energy_meV": [94, 41, 0, -30, -51], "mean_distance_from_Sc_to_its_5_nearest_O_Å": [2.042, 2.044, 2.045, 2.047, 2.048]}}, "uniaxial_stress_along_[1 0 0]": {"strain_%": [-1.0, 0.0, 1.0], "stress_GPa": [-1.73, 0.0, 1.7], "volume_change_per_unit_strain": 0.24, "band_gap_eV": [3.063, 3.032, 3.002], "charge_0": {"change_in_formation_energy_meV": [0, 0, 0], "mean_distance_from_Sc_to_its_5_nearest_O_Å": [2.045, 2.045, 2.045]}}}, "run_times": ["HSE06 relaxation and search for lower states of the perfect supercell, in the DFT code (168 atoms): 39 s on one H100.", "HSE06 relaxation and search for lower states, in the DFT code (168 atoms): 31 s on one H200.", "HSE06 relaxations and searches for lower states under strain of the perfect supercell, in the DFT code, 3 runs (168 atoms): 62 to 110 s each on one H200.", "HSE06 relaxations and searches for lower states under strain, in the DFT code (168 atoms): 213 s on one H200.", "DD-r²SCAN relaxation and search for lower states of the perfect supercell, in the DFT code (168 atoms): 48 s on one H200.", "DD-r²SCAN relaxation and search for lower states, in the DFT code (168 atoms): 62 s on one H200.", "r²SCAN relaxation and search for lower states of the perfect supercell, in the DFT code (168 atoms): 88 s on 16 vCPUs (AMD EPYC).", "r²SCAN relaxation and search for lower states, in the DFT code (168 atoms): 150 s on 16 vCPUs (AMD EPYC)."]}